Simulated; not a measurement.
{"film": "amorphous In–Ga oxide (In:Ga = 1:1)", "defect": "one H in an oxygen vacancy", "series": "Single H atoms in oxygen vacancies in amorphous In–Ga oxide (In:Ga = 1:1), from site to site", "method": "Plane-wave PAW DFT in our DFT code, at the one k-point (¼, ¼, ¼) and at the film's own fixed lattice. r²SCAN found the structures, with the middle of a smooth cutoff at 330 eV in the searches and then at 540 eV. HSE06, DD-PBE0 and HISS are single points at those structures, at 510 eV. DD-PBE0 has 1/ε∞ = 0.275 of exact exchange, by the film's calculated ε∞, and HISS is a double range-separated hybrid. An even number of electrons was relaxed without spin, and then tested for a lower magnetic state in r²SCAN, but in the hybrids only at saddles with a narrow gap. \"HSE06, relaxed\" is no single point, but has each structure converged again in HSE06. At each charge DFT relaxed starting structures about the site, and for a full shell that stayed there a learned potential proposed more. The lowest form at the site was taken, which needn't be the lowest in the cell. Where hops were searched, it then settled, step by step, into any lower minimum that it reaches with its electrons kept, either over less than 0.2 eV or, if that minimum is no hop away, by a way no higher than its lowest hop. Values are for the settled form unless they say otherwise. Only forms with the H on metal were searched, and a hydroxyl beside trapped electrons may lie lower. Further electrons count as the defect's if a metal within 4.2 Å of the H has a good share of them, so their trap may be a new bond beside it. Some starts at −1 moved metals or an O by 1 to 3 Å to make room for one, and how fast such a form arises is unknown. The learned potential followed up only the first round of those starts, and only where that gave a new or lower form. A hop moves an O or H by over 1.5 Å to another site, or changes what an H is bonded to. It keeps any trapped electrons at every minimum and saddle on its way, and in r²SCAN has a barrier back of at least 0.15 eV. Its barrier is r²SCAN's highest saddle over the start, with no zero-point energy or correction for images. Where it has several, those within 0.1 eV of that one were tested too, and some lower ones, as where its prefactor is large. Its rate adds the waiting time over any of them that lengthens the wait by a quarter or more in some method. An untested one may still be the slowest. A rate is along that one way, and counts no time in any minimum but the start. A hop's end may fall further. A single hop may be undone, so these aren't the activation energies of diffusion. Climbing-image nudged elastic bands (NEBs) ran towards the likeliest neighbouring minima. A saddle was sought at each hump, and any that converged was relaxed down both sides, until saddles, or NEBs with no hump, joined the two ends, or a few rounds had run. The lowest hops found are given, with each sort of end in turn. Rates are from harmonic transition-state theory with quantum modes and no thermal expansion, times Skodje and Truhlar's tunnelling factor for a parabolic barrier. A prefactor is one saddle's rate divided by exp(−barrier/kT), so it includes the zero-point energy, which the barrier leaves out. Every method's rate has r²SCAN's prefactor, in which any other mode within 15 cm⁻¹ of zero counts as 15. The modes are the whole cell's, at the lower cutoff. Structures and charges are r²SCAN's. In, Ga and Zn count as bonded to O within 2.65, 2.35 and 2.5 Å, and to H within 2.45, 2.2 and 2.25. A bond to O is broken or made if it passes that by 0.15 Å on both sides. Coordinates are in Å from the O, the vacant site, the H or the middle of two H.", "film's_making": "The film is modelled by 8 cubic, periodic and stoichiometric cells of 180 atoms, with no surface and no hydrogen of their own. A learned potential cooled each from a melt, at 10 K/ps from 1,900 to 700 K, at no pressure. r²SCAN relaxed the cells to zero pressure, though a cube keeps a shear stress of about 1 GPa, and aged them: it put a vacancy (neutral, and +2) or a proton at each O, or a hydride beside each metal atom, relaxed, undid that and relaxed again, and kept any form that was over 0.04 eV lower with no O–O or metal–metal bond. A wider search can still find lower ones. A sputtered or ALD film isn't made so, and its structure may differ.", "known_errors": "At 34 sites r²SCAN's search was repeated with twice the effort and another seed. Of their 50 lowest barriers, 37 stayed within 0.05 eV. The rest moved by a median of 24%, and three several-fold, mostly as the defect began in another form. At the full cutoff and with opposite finite differences, 12 hops' r²SCAN prefactors moved by 0.08 of a decade (root mean square; 20%), but the harmonic approximation itself wasn't tested. Converged again in cells eight times as large, in r²SCAN at the lower cutoff, 61 barriers moved by 0.10 eV (root mean square; 12% of their mean), and most where the defect rearranges the film widely. Nine more had saddles whose filled level lay over r²SCAN's conduction edge or within 0.3 eV of it, and at least four of those ionised. Even with their electrons kept at the defect, the nine fell by 25% on average (17% in HSE06 at those structures), and two by over 75%. At the same structures, 31 r²SCAN barriers differed in VASP by 0.05 eV (root mean square; 6%). Against the RPA at the same structures, 36 barriers of defects with H were on average 12% lower in r²SCAN, and 7 to 8% in HSE06 and DD-PBE0, while HISS's scattered by 12%. For 24 of bare vacancies, the root mean square difference was 5% in HSE06 and DD-PBE0, 10% in r²SCAN and 14% in HISS.", "lab_check": "We found no measured barrier or rate that is known to be this defect's, so these values are unchecked. Models of films' anneals and transistors' drift that were built on like calculations have missed their tests against measurements.", "cell": {"atoms": "In36 Ga36 O108", "side_Å": 13.14, "film's_density_g/cm³": 6.02}, "site": "cell 1, site 78 (In3), an O that was chosen at random, apart from its cell's others", "charges": [{"charge": "+1", "start": {"vacant_O_site_in_the_perfect_film": {"its_metals_(and_how_many_O_each_has)": "In at 2.06 Å (6 O), In at 2.06 Å (5 O), In at 2.19 Å (5 O)", "Bader_charge_e": -1.27, "electron's_potential_energy_over_the_mean_at_O_eV": 0.14}, "hydrogen_is": "H on metal", "hydrogen": [{"nearest_O_Å": 2.652, "its_metals": "In at 1.81 Å (5 O), In at 1.99 Å (5 O)", "Bader_charge_e": -0.44}]}, "search": "36 relaxations at neighbouring places, 22 NEBs and 25 saddles", "hops": [{"hop": "from H on metal to a hydroxyl", "saddles_on_the_way": 1, "H_moves_Å": [2.49], "film's_change": {"furthest_move": "O by 0.37 Å", "bonds_made": "1 In–O"}, "saddle": {"its_unstable_mode_moves_most": "H", "hydrogen": [{"nearest_O_Å": 1.504, "its_metals": "In at 1.92 Å (5 O)", "Bader_charge_e": -0.01}], "atoms_within_3.5_Å_of_the_moving_H_xyz": "H 0.00 0.00 0.00; O 0.18 -1.49 -0.04; In 1.02 1.59 0.33; In -1.35 -1.60 1.41; Ga 1.80 -1.62 0.95; O 2.60 -0.07 0.36; O 0.68 -1.18 2.57; O -2.70 -0.09 1.15; In -2.38 1.72 0.24; O 1.78 2.31 -1.50; O -2.67 0.73 -1.78; O -1.51 -1.51 -2.54; Ga -1.35 0.24 -3.11; O 0.45 0.43 -3.37; In -0.68 -3.08 -1.41; O 1.11 1.74 2.82", "imaginary_wavenumber_cm⁻¹": 1116}, "end": {"hydrogen_is": "a hydroxyl", "hydrogen": [{"nearest_O_Å": 0.971, "next_O_Å": 2.4, "between_those_O_Å": 2.82, "nearest_O's_metals": "Ga at 1.94 Å (4 O), In at 2.21 Å (5 O), In at 2.35 Å (6 O)", "Bader_charge_e": 0.59}], "trapped_electrons": {"of_the_highest_filled_level": "In with 5 O has 21% (and gains 0.66 e), In with 4 O has 16% (and gains 0.50 e)", "closest_of_those_metals": "In–In at 3.01 Å, against 3.63 in the perfect film"}}, "end_over_the_start_eV": {"r²SCAN": -0.24, "HSE06": -0.29, "DD-PBE0": -0.26, "HISS": -0.15, "HSE06, relaxed": -0.29}, "barrier_eV": {"r²SCAN": 1.04, "HSE06": 1.1, "DD-PBE0": 1.15, "HISS": 1.34, "HSE06, relaxed": 1.1}, "barrier's_range_across_methods": {"eV": 0.3, "percent_of_their_mean": 26}, "zero-point_change_eV": -0.07, "rates": {"100 °C": {"prefactor_THz": 380.0, "log10_of_the_rate_per_second": {"r²SCAN": 0.6, "HSE06": -0.3, "DD-PBE0": -0.9, "HISS": -3.5, "HSE06, relaxed": -0.3}, "range_in_decades": 4.0, "H's_rate_over_D's": 2.9}, "250 °C": {"prefactor_THz": 160.0, "log10_of_the_rate_per_second": {"r²SCAN": 4.2, "HSE06": 3.6, "DD-PBE0": 3.2, "HISS": 1.3, "HSE06, relaxed": 3.6}, "range_in_decades": 2.9, "H's_rate_over_D's": 2.0}, "400 °C": {"prefactor_THz": 110.0, "log10_of_the_rate_per_second": {"r²SCAN": 6.3, "HSE06": 5.8, "DD-PBE0": 5.5, "HISS": 4.1, "HSE06, relaxed": 5.8}, "range_in_decades": 2.2, "H's_rate_over_D's": 1.7}}}, {"hop": "from H on metal to a hydroxyl", "saddles_on_the_way": 2, "H_moves_Å": [2.92], "film's_change": {"furthest_move": "O by 0.91 Å", "move_over_0.5_Å": "1 O", "bonds_broken": "1 In–O"}, "saddle": {"its_unstable_mode_moves_most": "H", "hydrogen": [{"nearest_O_Å": 1.546, "its_metals": "In at 1.90 Å (5 O)", "Bader_charge_e": -0.04}], "atoms_within_3.5_Å_of_the_moving_H_xyz": "H 0.00 0.00 0.00; O 0.31 -0.13 -1.51; In 1.21 0.57 1.35; In -2.18 0.52 1.18; O 1.98 1.50 -0.48; Ga -1.23 -0.96 -2.02; Ga 2.23 0.00 -1.69; O -2.63 -0.55 -0.77; O 0.35 -2.91 0.96; O -2.11 2.26 0.16; O 2.68 -1.18 1.30; O 0.55 2.70 1.89; O -1.32 -2.73 -1.58", "imaginary_wavenumber_cm⁻¹": 1162}, "end": {"hydrogen_is": "a hydroxyl", "hydrogen": [{"nearest_O_Å": 0.981, "next_O_Å": 2.01, "between_those_O_Å": 2.78, "nearest_O's_metals": "Ga at 1.89 Å (4 O), Ga at 2.02 Å (5 O), In at 2.53 Å (6 O)", "Bader_charge_e": 0.61}], "trapped_electrons": {"of_the_highest_filled_level": "In with 5 O has 22% (and gains 0.62 e), In with 4 O has 17% (and gains 0.52 e)", "closest_of_those_metals": "In–In at 3.02 Å, against 3.63 in the perfect film"}}, "end_over_the_start_eV": {"r²SCAN": -0.12, "HSE06": -0.22, "DD-PBE0": -0.21, "HISS": -0.11}, "barrier_eV": {"r²SCAN": 1.38, "HSE06": 1.45, "DD-PBE0": 1.5, "HISS": 1.73, "HSE06, relaxed": 1.44}, "barrier's_range_across_methods": {"eV": 0.35, "percent_of_their_mean": 23}, "zero-point_change_eV": -0.1, "rates": {"100 °C": {"prefactor_THz": 8900.0, "log10_of_the_rate_per_second": {"r²SCAN": -2.7, "HSE06": -3.6, "DD-PBE0": -4.3, "HISS": -7.4, "HSE06, relaxed": -3.5}, "range_in_decades": 4.7, "H's_rate_over_D's": 3.0}, "250 °C": {"prefactor_THz": 3300.0, "log10_of_the_rate_per_second": {"r²SCAN": 2.2, "HSE06": 1.6, "DD-PBE0": 1.1, "HISS": -1.1, "HSE06, relaxed": 1.6}, "range_in_decades": 3.3, "H's_rate_over_D's": 2.0}, "400 °C": {"prefactor_THz": 2200.0, "log10_of_the_rate_per_second": {"r²SCAN": 5.0, "HSE06": 4.5, "DD-PBE0": 4.1, "HISS": 2.4, "HSE06, relaxed": 4.6}, "range_in_decades": 2.6, "H's_rate_over_D's": 1.7}}, "notes": ["At the end, relaxing in HSE06 led to another structure, with a move of 0.6 Å, so that has no value.", "Its prefactor is unusually large, as the modes are much softer at the saddle. The harmonic rate may be too high, or another of its saddles may limit it."]}, {"hop": "H moves among the metals", "saddles_on_the_way": 1, "H_moves_Å": [4.29], "film's_change": {"furthest_move": "O by 0.71 Å", "move_over_0.5_Å": "2 O"}, "saddle": {"its_unstable_mode_moves_most": "H", "hydrogen": [{"nearest_O_Å": 2.368, "its_metals": "Ga at 2.05 Å (4 O), In at 2.10 Å (5 O)", "Bader_charge_e": -0.49}], "atoms_within_3.5_Å_of_the_moving_H_xyz": "H 0.00 0.00 0.00; Ga -0.40 0.73 1.88; In 1.62 1.33 -0.16; O 1.43 0.62 1.78; O -0.01 2.39 -0.86; O -2.02 1.25 1.11; In -2.07 1.95 -0.86; O -0.73 -2.12 -2.06; O -2.38 -0.14 -1.89; In -0.61 -0.32 -3.00; O 3.08 -0.40 -0.35; O -1.91 -2.43 0.62; O -0.63 -0.78 3.03; Ga -2.42 -2.02 -1.09; Ga 2.77 -1.82 0.80", "imaginary_wavenumber_cm⁻¹": 341}, "end": {"hydrogen_is": "H on metal", "hydrogen": [{"nearest_O_Å": 2.486, "its_metals": "Ga at 1.59 Å (4 O)", "Bader_charge_e": -0.42}]}, "end_over_the_start_eV": {"r²SCAN": 2.37, "HSE06": 2.45, "DD-PBE0": 2.49, "HISS": 2.66, "HSE06, relaxed": 2.43}, "barrier_eV": {"r²SCAN": 2.74, "HSE06": 2.83, "DD-PBE0": 2.86, "HISS": 3.06, "HSE06, relaxed": 2.82}, "barrier's_range_across_methods": {"eV": 0.32, "percent_of_their_mean": 11}, "zero-point_change_eV": -0.07, "rates": {"100 °C": {"prefactor_THz": 86.0, "log10_of_the_rate_per_second": {"r²SCAN": -23.1, "HSE06": -24.2, "DD-PBE0": -24.7, "HISS": -27.4, "HSE06, relaxed": -24.1}, "range_in_decades": 4.3, "H's_rate_over_D's": 1.7}, "250 °C": {"prefactor_THz": 56.0, "log10_of_the_rate_per_second": {"r²SCAN": -12.7, "HSE06": -13.5, "DD-PBE0": -13.8, "HISS": -15.7, "HSE06, relaxed": -13.4}, "range_in_decades": 3.0, "H's_rate_over_D's": 1.5}, "400 °C": {"prefactor_THz": 46.0, "log10_of_the_rate_per_second": {"r²SCAN": -6.9, "HSE06": -7.5, "DD-PBE0": -7.8, "HISS": -9.2, "HSE06, relaxed": -7.4}, "range_in_decades": 2.4, "H's_rate_over_D's": 1.4}}}]}], "note_on_the_runs": "A run of rough relaxations has up to four, with the time of all and the steps of the longest.", "run_times": ["rough r²SCAN relaxations of a search, in our DFT code, 9 runs (180 atoms): 385 to 632 s each on 8 vCPUs (AMD EPYC).", "rough r²SCAN bands, with their saddles and descents, in our DFT code, 22 runs (180 atoms): 415 to 1,854 s each on 8 vCPUs (AMD EPYC, Intel Xeon).", "r²SCAN saddle search and single point, in our DFT code, 3 runs (180 atoms): 360 to 399 s each on 8 vCPUs (AMD EPYC).", "single points in HSE06, DD-PBE0, HISS, with the search for lower states, in our DFT code, 6 runs (180 atoms): 39 to 61 s each on one H200.", "HSE06 saddle search and single point, in our DFT code, 3 runs (180 atoms): 34 to 43 s each on one H200.", "r²SCAN relaxation and single point, in our DFT code, 3 runs (180 atoms): 277 to 316 s each on 8 vCPUs (AMD EPYC).", "HSE06 relaxation and single point, in our DFT code, 3 runs (180 atoms): 22 to 33 s each on one H200.", "the whole cell's rough r²SCAN force constants, by finite differences, in our DFT code, 4 runs (180 atoms): 201 to 239 s each on one H200."]}